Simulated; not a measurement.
{"formula": "LaPt2In2", "space_group": "P2_1/m", "property": "orbital make-up of the electronic states", "method": {"name": "r²SCAN, with Löwdin's projections of the states", "program": "our DFT code", "known_error": "In our tests on 61 crystals, our DFT code and VASP agreed within 0.05 eV on a centre and 1 point on a share nine times in ten, but another choice of orbitals often changes a share by 10 to 60% of itself, and typically moves a centre by 0.1 eV, or by 0.3 for an early metal's d and 0.7 for a metal's p."}, "notes": ["Our DFT code projects the states on free atoms' orbitals, made orthogonal by Löwdin's method, and our own script averages over energy, so counts and shares are approximate.", "A shell's centre is the mean energy of the middle 80% of its filled states, over all its element's atoms, and its marks are the means around their 10% and 90% points. Its count includes its share of the bonds, so a formally empty shell has one too.", "Energies are from the Fermi level, and states are counted down to −12 eV, or −17 for La 5d, In 5s and In 5p. A shell may have gaps between its marks, so its centre is a mean and needn't be a level. Weight in a distant band can pull a mark far out, and the centre too.", "Densities of states are of both spins, and are converged to about 5%, except beside narrow peaks and in dips. Those at the Fermi level are averaged over about 0.1 eV, so beside a steep edge they take in its tail.", "The rest of the states lies in shells that aren't named, such as most elements' outer s, or in no orbital, as between the atoms. Most metals' empty p shells aren't projected on, so their neighbours' counts and shares take in part of that weight.", "The d shell of La is wide enough to take in part of the neighbours' states, so its weight in the filled states and at the Fermi level can be too high.", "The f shell of La is empty in the free atom, so its count is mixed in from other states, and its weight in the filled states and at the Fermi level depends much on the projection.", "These states are calculated without spin–orbit coupling, which would split In 5p and Pt 5d."], "values": {"filled_shells": {"La 5d": {"electrons_per_atom": 2.1, "centre_eV": -2.93, "lower_mark_eV": -6.4, "upper_mark_eV": -0.4}, "La 4f": {"electrons_per_atom": 0.2, "centre_eV": -2.15, "lower_mark_eV": -4.3, "upper_mark_eV": -0.3}, "Pt 5d": {"electrons_per_atom": 9.0, "centre_eV": -3.24, "lower_mark_eV": -4.6, "upper_mark_eV": -1.8}, "In 5s": {"electrons_per_atom": 1.1, "centre_eV": -5.97, "lower_mark_eV": -8.3, "upper_mark_eV": -1.6}, "In 5p": {"electrons_per_atom": 2.0, "centre_eV": -3.21, "lower_mark_eV": -6.8, "upper_mark_eV": -0.5}}, "states_at_the_fermi_level_per_eV_per_atom": 0.38, "mean_states_per_eV_per_atom_in_ranges_from_the_fermi_level": {"−1.5 to 0 eV": 0.46, "−0.3 to 0 eV": 0.41, "0 to 0.3 eV": 0.42, "0 to 1.5 eV": 0.38}, "shares_at_the_fermi_level_percent": {"In 5p": 37, "La 5d": 24, "Pt 5d": 21, "In 5s": 4, "La 4f": 4, "the rest": 10}, "states_at_the_fermi_level_per_eV_per_atom_of_its_element": {"La 5d": 0.46, "La 4f": 0.066, "Pt 5d": 0.2, "In 5s": 0.042, "In 5p": 0.35}}, "structure": {"cell": {"a": 10.369, "b": 4.521, "c": 10.361, "beta": 117.34}, "sites": [["La", "2e", 0.045, 0.25, 0.2912], ["La", "2e", 0.4029, 0.25, 0.209], ["Pt", "2e", 0.0749, 0.25, 0.6], ["Pt", "2e", 0.158, 0.25, 0.9233], ["Pt", "2e", 0.3744, 0.25, 0.7976], ["Pt", "2e", 0.7022, 0.25, 0.6294], ["In", "2e", 0.4044, 0.25, 0.5401], ["In", "2e", 0.6464, 0.25, 0.0557], ["In", "2e", 0.774, 0.25, 0.4005], ["In", "2e", 0.8809, 0.25, 0.923]], "relaxed_in": "r²SCAN", "starting_structure": "a guess, made by putting other elements into another crystal's structure, and relaxing or resizing it with learned potentials"}, "ground_state": {"method": "r²SCAN", "program": "our DFT code", "energy_above_hull_meV_per_atom": 0, "magnetic_order": "none"}, "notes_on_the_results": {"notes": ["Within 1.5 eV of the Fermi level the density of states, per eV and atom and averaged over about 0.1 eV, is highest (0.55) at −0.50 eV. Within 1.5 eV of the Fermi level it is lowest (0.31) at +0.75 eV."]}, "run_times": {"this_property": ["Our DFT code, r²SCAN single point with density of states (20 atoms, 128 k-points, 735-point k-mesh for the density of states): 4.1 min on 16 vCPUs (Intel Xeon)."]}}